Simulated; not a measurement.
{"material": "I4₁/a BaMoO₄(001) on P6₃/mmc K₃As(10-11)", "family": "junctions of semiconductors and insulators", "design": {"substrate": "K3As", "film": "BaMoO4", "fit": 1}, "method": "One abrupt interface between two stoichiometric slabs in vacuum, at 0 K, with the film strained to the substrate. Indices are on the axes of each space group's standard setting. Each crystal was relaxed beforehand in r²SCAN+rVV10 in VASP. The learned potential PET-MAD ranked its faces and endings, and with D3 chose the arrangement, and but for magnetic metals and some other magnets set the film's thinning and inner displacements and each slab's far face, which DFT holds as they are. r²SCAN+rVV10 in our DFT code (PAW, 480 eV, dipole correction) relaxed up to 6 Å on each side of the interface, and the same atoms of each slab alone, for up to three pairs of endings. The values are those of the pair with the highest work of separation less the cost of its two cuts, which is the potential's less what the bare slabs gain in DFT. Band edges are those of the unstrained bulk crystals in HSE06, plus any spin–orbit shift from r²SCAN in VASP, lined up by the atoms' potentials in each slab's middle, and followed to the interface along any field there.", "check_against_measurements": {"summary": "The valence offsets were compared with published measurements on 103 pairs, whatever face was measured, and the conduction offsets on 40, many of them derived from measured gaps. They were 0.91 and 0.93 eV off (root mean square). Half of the valence offsets were within 0.38 eV, but 19 missed by over 1 eV, and the worst by 3.9 eV. Sorted afterwards, those with a face that is said to be made neutral by a partly filled plane, or with a warning of a field, did no better than predicting no change, and those with a gap of over 6 eV were about 1.2 eV off. The work and the dipole are unchecked. About a fifth of the library was added after this comparison: most of its magnets, ordered alloys and semimetals, every crystal of over 24 atoms, and those with Pr, Nd or a noble gas.", "properties": {"valence offset": {"bar": "missed, with a mean error in a change of 0.92 eV, against a bar of 0.35 and 1.76 for predicting no change", "least_change_taken_as_resolved": "0.95 eV"}, "conduction offset": {"bar": "missed, with a mean error in a change of 0.70 eV, against a bar of 0.35 and 1.42 for predicting no change", "least_change_taken_as_resolved": "0.95 eV"}}}, "known_limit": "Our DFT code often warns that a k-mesh, which is shifted off Γ, lacks the crystal's symmetry. For 107 bulk crystals with that warning, the HSE06 gaps were within 0.1 eV of VASP's. Its effect on the slabs is untested.", "warnings": ["Nothing tests how far the two crystals would react in time, or whether this interface could be grown. Other faces, endings or oxygen contents can give very different values."], "substrate": {"formula": "K3As", "space_group": "P6_3/mmc", "lattice_lengths_A": [5.755, 5.755, 10.17], "face": "(10-11)", "cells_in_the_ending": 1, "outer_planes_before_relaxing": "K, K₂ at 0.7 Å, As at 1.5 Å, As at 2.2 Å", "on_the_relaxed_bare_face": "each element's outermost atom lies at a depth of 0.0 Å for K and 1.5 Å for As", "hse06_gap_eV": 0.73, "r2scan_rvv10_gap_without_spin_orbit_coupling_eV": 0.5, "spin_orbit_coupling_included": true, "bare_ionisation_energy_eV": 2.37, "bare_electron_affinity_eV": 1.64}, "film": {"formula": "BaMoO4", "space_group": "I4_1/a", "lattice_lengths_A": [5.588, 5.588, 12.626], "face": "(001)", "cells_in_the_ending": 1, "outer_planes_before_relaxing": "O₂, BaMo at 1.0 Å, O₂ at 2.0 Å", "on_the_relaxed_bare_face": "each element's outermost atom lies at a depth of 0.0 Å for O, 0.9 Å for Ba and 1.0 Å for Mo", "note": "The lattice lengths are the unstrained crystal's, and the bare levels the strained film's.", "hse06_gap_eV": 5.52, "r2scan_rvv10_gap_without_spin_orbit_coupling_eV": 4.45, "spin_orbit_coupling_included": true, "bare_ionisation_energy_eV": 7.96, "bare_electron_affinity_eV": 2.43}, "fit": "4 cells of BaMoO₄(001) on 2 of K₃As(10-11), with [100] along [1-210], in 130.4 Å² and 224 atoms; the film is strained by +3.0% and +1.3% in the plane and −2.1% along its normal", "values": {"valence_offset_eV": -4.69, "conduction_offset_eV": 0.1, "work_of_separation_J_per_m2": 0.42, "shortest_distance_across_A": 2.58, "interface_dipole_eV": 0.9, "alignment": "between types I and II, as the two conduction edges are nearly level"}, "standard_errors": {}, "definitions": {"valence_offset_eV": "The film's valence edge less the substrate's.", "conduction_offset_eV": "The film's conduction edge less the substrate's.", "work_of_separation_J_per_m2": "The energy to part the interface into two relaxed slabs, with the film still strained.", "shortest_distance_across_A": "The shortest distance between an atom of the substrate and one of the film.", "interface_dipole_eV": "How far joining raises the film's levels against the substrate's, from where a common vacuum level puts them."}, "search": ["the learned potential PET-MAD, with D3's dispersion, relaxed 32 placings, and has a work of separation of 0.58 J/m² for this one", "K₃As ends, before relaxing and in one cell of its face, in K, K₂ at 0.7 Å, As at 1.5 Å, As at 2.2 Å", "BaMoO₄ ends, before relaxing and in one cell of its face, in O₂, BaMo at 1.0 Å, O₂ at 2.0 Å"], "other_endings": [], "bonding": "shortest distance across 2.58 Å (O–K, the film's atom first); contacts within 1.17 times their covalent radii and 0.7 Å of both atoms' shortest: O–K 8.4 per nm² at 2.58–3.06 Å, Mo–K 0.8 per nm² at 3.44 Å, Ba–As 0.8 per nm² at 3.62 Å", "structure": {"cell_A": [[5.755, 0.0, 0.0], [0.0, 22.651, 0.0], [0.0, 0.0, 53.76]], "symbols": "K K K As As K K K K K K As As K K K K K K As As K K K K K K As As K K K K K K As As K K K K K K As As K K K K K K As As K K K K K K As As K K K K K K As As K K K K K K As As K K K O O Ba Mo O O O O Ba Mo O O O O Ba Mo O O O O Ba Mo O O O O Ba Mo O O O O Ba Mo O O O O Ba Mo O O O O Ba Mo O O O O Ba Mo O O O O Ba Mo O O O O Ba Mo O O O O Ba Mo O O O O Ba Mo O O O O Ba Mo O O O O Ba Mo O O O O Ba Mo O O O O Ba Mo O O O O Ba Mo O O O O Ba Mo O O O O Ba Mo O O O O Ba Mo O O O O Ba Mo O O O O Ba Mo O O O O Ba Mo O O", "substrate_atoms": 80, "positions_from_the_learned_potential_A": [[5.74, 6.86, 6.63], [2.87, 10.16, 6.95], [2.87, 2.45, 7.02], [5.75, 4.05, 8.19], [5.74, 10.05, 8.6], [5.75, 1.15, 9.55], [2.87, 5.08, 9.36], [0.0, 7.13, 10.28], [2.88, 9.28, 10.82], [2.88, 0.27, 11.67], [5.75, 4.03, 11.68], [2.88, 6.3, 12.42], [5.75, 1.0, 13.16], [2.88, 3.27, 13.9], [0.0, 7.03, 13.91], [2.88, 9.3, 14.65], [2.88, 0.2, 15.41], [0.0, 2.46, 16.15], [2.88, 6.23, 16.15], [0.0, 8.49, 16.89], [2.88, 3.19, 17.64], [0.0, 5.46, 18.38], [2.88, 9.22, 18.38], [2.88, 0.16, 19.12], [0.0, 2.39, 19.88], [2.88, 4.66, 20.62], [5.75, 8.42, 20.63], [2.88, 10.68, 21.37], [5.75, 5.39, 22.11], [2.8, 7.73, 22.9], [2.87, 22.61, 22.94], [5.68, 2.32, 23.6], [2.75, 4.58, 24.1], [5.6, 6.83, 25.23], [3.06, 10.65, 25.26], [2.74, 1.66, 25.74], [2.68, 7.69, 26.35], [0.38, 9.84, 27.62], [5.51, 2.26, 27.39], [2.9, 4.73, 27.54], [2.86, 18.18, 6.63], [5.75, 21.49, 6.95], [5.75, 13.77, 7.02], [2.87, 15.38, 8.19], [2.87, 21.38, 8.6], [2.88, 12.47, 9.55], [5.75, 16.41, 9.36], [2.88, 18.45, 10.28], [5.75, 20.6, 10.82], [0.0, 11.6, 11.67], [2.88, 15.36, 11.68], [0.0, 17.62, 12.42], [2.88, 12.33, 13.16], [0.0, 14.59, 13.9], [2.88, 18.35, 13.91], [5.75, 20.62, 14.65], [0.0, 11.52, 15.41], [2.88, 13.79, 16.15], [5.75, 17.55, 16.15], [2.88, 19.82, 16.89], [5.75, 14.52, 17.64], [2.88, 16.79, 18.38], [-0.0, 20.55, 18.38], [5.75, 11.49, 19.12], [2.88, 13.72, 19.88], [0.0, 15.98, 20.62], [2.88, 19.74, 20.63], [0.0, 22.01, 21.37], [2.88, 16.71, 22.11], [0.02, 19.02, 22.98], [0.08, 11.26, 23.03], [2.94, 13.71, 23.78], [0.07, 15.85, 24.24], [2.95, 17.96, 25.41], [0.07, 21.93, 25.3], [0.18, 12.9, 25.97], [0.08, 18.89, 26.55], [2.94, 20.95, 27.54], [3.12, 13.1, 27.83], [0.12, 15.84, 27.8], [1.57, 9.19, 47.13], [4.89, 10.8, 47.13], [3.24, 12.84, 46.2], [0.36, 10.0, 46.15], [5.29, 8.71, 45.21], [1.18, 11.31, 45.23], [3.95, 11.31, 44.09], [2.52, 8.7, 44.09], [0.36, 12.83, 43.13], [3.24, 10.0, 43.12], [1.93, 10.69, 42.14], [4.55, 9.31, 42.13], [4.55, 12.14, 41.03], [1.93, 7.86, 41.03], [0.36, 10.0, 40.04], [3.24, 12.83, 40.05], [2.52, 11.56, 39.04], [3.96, 8.44, 39.05], [1.08, 8.44, 37.94], [5.4, 11.56, 37.94], [3.24, 10.0, 36.95], [0.36, 12.83, 36.94], [4.81, 7.86, 35.96], [1.67, 12.14, 35.96], [1.67, 9.31, 34.85], [4.81, 10.69, 34.85], [3.24, 12.84, 33.95], [0.36, 10.0, 33.88], [5.43, 8.7, 32.87], [1.08, 11.29, 32.88], [4.0, 11.36, 31.75], [2.52, 8.73, 31.52], [0.35, 12.82, 30.9], [3.34, 10.08, 30.69], [2.2, 10.94, 29.61], [4.73, 9.43, 29.82], [1.57, 3.53, 47.13], [4.89, 5.14, 47.13], [3.24, 7.18, 46.2], [0.36, 4.34, 46.15], [5.29, 3.04, 45.21], [1.18, 5.65, 45.23], [3.95, 5.65, 44.09], [2.52, 3.04, 44.09], [0.36, 7.17, 43.13], [3.24, 4.34, 43.12], [1.93, 5.03, 42.14], [4.55, 3.65, 42.13], [4.55, 6.48, 41.03], [1.93, 2.19, 41.03], [0.36, 4.34, 40.04], [3.24, 7.17, 40.05], [2.52, 5.9, 39.04], [3.96, 2.78, 39.05], [1.08, 2.78, 37.94], [5.4, 5.89, 37.94], [3.24, 4.34, 36.95], [0.36, 7.17, 36.94], [4.81, 2.2, 35.96], [1.67, 6.48, 35.96], [1.67, 3.64, 34.85], [4.81, 5.03, 34.85], [3.25, 7.2, 33.91], [0.37, 4.36, 33.89], [5.39, 3.09, 32.86], [1.1, 5.66, 32.9], [4.04, 5.63, 31.72], [2.52, 2.97, 31.84], [0.42, 7.17, 30.82], [3.25, 4.28, 30.88], [1.93, 4.97, 29.92], [4.4, 3.54, 29.73], [1.57, 20.52, 47.13], [4.89, 22.13, 47.13], [3.24, 1.51, 46.2], [0.36, 21.33, 46.15], [5.29, 20.03, 45.21], [1.18, 22.63, 45.23], [3.95, 22.63, 44.09], [2.52, 20.03, 44.09], [0.36, 1.51, 43.13], [3.24, 21.33, 43.12], [1.93, 22.02, 42.14], [4.55, 20.63, 42.13], [4.55, 0.81, 41.03], [1.93, 19.18, 41.03], [0.36, 21.32, 40.04], [3.24, 1.51, 40.05], [2.52, 0.23, 39.04], [3.96, 19.77, 39.05], [1.08, 19.77, 37.94], [5.4, 0.23, 37.94], [3.24, 21.32, 36.95], [0.36, 1.5, 36.94], [4.81, 19.18, 35.96], [1.67, 0.81, 35.96], [1.67, 20.63, 34.85], [4.81, 22.01, 34.85], [3.25, 1.51, 33.99], [0.35, 21.3, 33.89], [5.37, 20.04, 32.87], [1.11, 22.6, 32.91], [4.01, 0.03, 31.86], [2.4, 20.03, 31.82], [0.37, 1.45, 31.0], [3.18, 21.38, 30.95], [1.97, 22.13, 29.91], [4.38, 20.66, 29.88], [1.57, 14.86, 47.13], [4.89, 16.46, 47.13], [3.24, 18.5, 46.2], [0.36, 15.66, 46.15], [5.29, 14.37, 45.21], [1.18, 16.97, 45.23], [3.95, 16.97, 44.09], [2.52, 14.36, 44.09], [0.36, 18.5, 43.13], [3.24, 15.66, 43.12], [1.93, 16.35, 42.14], [4.55, 14.97, 42.13], [4.55, 17.8, 41.03], [1.93, 13.52, 41.03], [0.36, 15.66, 40.04], [3.24, 18.49, 40.05], [2.52, 17.22, 39.04], [3.96, 14.11, 39.05], [1.08, 14.1, 37.94], [5.4, 17.22, 37.94], [3.24, 15.66, 36.95], [0.36, 18.49, 36.94], [4.81, 13.52, 35.96], [1.67, 17.8, 35.96], [1.67, 14.97, 34.85], [4.81, 16.35, 34.85], [3.23, 18.46, 33.91], [0.36, 15.67, 33.87], [5.38, 14.39, 32.86], [1.04, 16.96, 32.85], [3.95, 17.0, 31.56], [2.44, 14.35, 31.8], [0.32, 18.61, 30.71], [3.14, 15.62, 30.77], [1.81, 16.24, 29.78], [4.3, 14.77, 29.71]], "relaxed_positions_A": [[5.74, 6.86, 6.63], [2.87, 10.16, 6.95], [2.87, 2.45, 7.02], [5.75, 4.05, 8.19], [5.74, 10.05, 8.6], [5.75, 1.15, 9.55], [2.87, 5.08, 9.36], [0.0, 7.13, 10.28], [2.88, 9.28, 10.82], [2.88, 0.27, 11.67], [5.75, 4.03, 11.68], [2.88, 6.3, 12.42], [5.75, 1.0, 13.16], [2.88, 3.27, 13.9], [0.0, 7.03, 13.91], [2.88, 9.3, 14.65], [2.88, 0.2, 15.41], [0.0, 2.46, 16.15], [2.88, 6.23, 16.15], [0.0, 8.49, 16.89], [2.88, 3.19, 17.64], [0.0, 5.46, 18.38], [2.88, 9.22, 18.38], [2.88, 0.16, 19.12], [0.0, 2.39, 19.88], [2.88, 4.66, 20.62], [5.75, 8.42, 20.63], [2.88, 10.68, 21.37], [5.75, 5.39, 22.11], [2.82, 7.7, 22.88], [2.86, 22.61, 22.93], [5.69, 2.29, 23.54], [2.78, 4.56, 24.1], [5.66, 6.84, 25.2], [3.01, 10.61, 25.14], [2.67, 1.62, 25.8], [2.76, 7.65, 26.45], [0.33, 9.79, 27.55], [5.46, 2.34, 27.29], [2.84, 4.66, 27.53], [2.86, 18.18, 6.63], [5.75, 21.49, 6.95], [5.75, 13.77, 7.02], [2.87, 15.38, 8.19], [2.87, 21.38, 8.6], [2.88, 12.47, 9.55], [5.75, 16.41, 9.36], [2.88, 18.45, 10.28], [5.75, 20.6, 10.82], [0.0, 11.6, 11.67], [2.88, 15.36, 11.68], [0.0, 17.62, 12.42], [2.88, 12.33, 13.16], [0.0, 14.59, 13.9], [2.88, 18.35, 13.91], [5.75, 20.62, 14.65], [0.0, 11.52, 15.41], [2.88, 13.79, 16.15], [5.75, 17.55, 16.15], [2.88, 19.82, 16.89], [5.75, 14.52, 17.64], [2.88, 16.79, 18.38], [0.0, 20.55, 18.38], [5.75, 11.49, 19.12], [2.88, 13.72, 19.88], [0.0, 15.98, 20.62], [2.88, 19.74, 20.63], [0.0, 22.01, 21.37], [2.88, 16.71, 22.11], [0.03, 19.02, 22.98], [0.05, 11.37, 22.93], [2.93, 13.71, 23.74], [0.08, 15.87, 24.24], [2.96, 17.96, 25.49], [0.05, 21.9, 25.31], [0.19, 12.88, 25.97], [0.1, 18.89, 26.8], [2.93, 21.02, 27.53], [3.11, 13.0, 27.76], [0.11, 15.74, 27.78], [1.57, 9.19, 47.07], [4.9, 10.8, 47.07], [3.24, 12.84, 46.14], [0.36, 10.0, 46.09], [5.29, 8.7, 45.15], [1.18, 11.31, 45.17], [3.95, 11.31, 44.03], [2.53, 8.7, 44.03], [0.36, 12.83, 43.07], [3.24, 10.0, 43.06], [1.93, 10.69, 42.08], [4.55, 9.31, 42.08], [4.55, 12.14, 40.97], [1.93, 7.85, 40.97], [0.36, 10.0, 39.98], [3.24, 12.83, 39.99], [2.52, 11.56, 38.98], [3.96, 8.44, 38.99], [1.08, 8.44, 37.88], [5.4, 11.55, 37.88], [3.24, 10.0, 36.89], [0.36, 12.83, 36.88], [4.81, 7.86, 35.9], [1.67, 12.14, 35.9], [1.67, 9.3, 34.79], [4.81, 10.69, 34.79], [3.23, 12.84, 33.85], [0.36, 10.0, 33.81], [5.44, 8.69, 32.81], [1.08, 11.29, 32.82], [4.02, 11.34, 31.78], [2.52, 8.72, 31.54], [0.34, 12.81, 30.78], [3.34, 10.08, 30.71], [2.22, 10.95, 29.65], [4.73, 9.47, 29.83], [1.57, 3.53, 47.07], [4.9, 5.14, 47.07], [3.24, 7.17, 46.14], [0.36, 4.34, 46.09], [5.29, 3.04, 45.15], [1.18, 5.64, 45.17], [3.95, 5.64, 44.03], [2.53, 3.04, 44.03], [0.36, 7.17, 43.07], [3.24, 4.34, 43.06], [1.93, 5.03, 42.08], [4.55, 3.64, 42.08], [4.55, 6.47, 40.97], [1.93, 2.19, 40.97], [0.36, 4.33, 39.98], [3.24, 7.17, 39.99], [2.52, 5.89, 38.98], [3.96, 2.78, 38.99], [1.08, 2.78, 37.88], [5.4, 5.89, 37.88], [3.24, 4.33, 36.89], [0.36, 7.17, 36.88], [4.81, 2.19, 35.9], [1.67, 6.47, 35.9], [1.67, 3.64, 34.79], [4.81, 5.02, 34.79], [3.25, 7.2, 33.78], [0.37, 4.36, 33.81], [5.4, 3.08, 32.81], [1.11, 5.66, 32.84], [4.08, 5.62, 31.73], [2.5, 2.97, 31.82], [0.42, 7.17, 30.65], [3.27, 4.27, 30.88], [1.96, 4.98, 29.93], [4.41, 3.54, 29.73], [1.57, 20.52, 47.07], [4.9, 22.12, 47.07], [3.24, 1.51, 46.14], [0.36, 21.33, 46.09], [5.29, 20.03, 45.15], [1.18, 22.63, 45.17], [3.95, 22.63, 44.03], [2.53, 20.02, 44.03], [0.36, 1.51, 43.07], [3.24, 21.33, 43.06], [1.93, 22.01, 42.08], [4.55, 20.63, 42.08], [4.55, 0.81, 40.97], [1.93, 19.18, 40.97], [0.36, 21.32, 39.98], [3.24, 1.5, 39.99], [2.52, 0.23, 38.98], [3.96, 19.77, 38.99], [1.08, 19.77, 37.88], [5.4, 0.23, 37.88], [3.24, 21.32, 36.89], [0.36, 1.5, 36.88], [4.81, 19.18, 35.9], [1.67, 0.81, 35.9], [1.67, 20.63, 34.79], [4.81, 22.01, 34.79], [3.25, 1.5, 33.89], [0.36, 21.31, 33.81], [5.37, 20.05, 32.8], [1.11, 22.61, 32.84], [4.02, 0.05, 31.83], [2.39, 20.04, 31.81], [0.37, 1.47, 30.86], [3.17, 21.39, 30.94], [1.94, 22.12, 29.91], [4.36, 20.69, 29.87], [1.57, 14.85, 47.07], [4.9, 16.46, 47.07], [3.24, 18.5, 46.14], [0.36, 15.66, 46.09], [5.29, 14.37, 45.15], [1.18, 16.97, 45.17], [3.95, 16.97, 44.03], [2.53, 14.36, 44.03], [0.36, 18.49, 43.07], [3.24, 15.66, 43.06], [1.93, 16.35, 42.08], [4.55, 14.97, 42.08], [4.55, 17.8, 40.97], [1.93, 13.52, 40.97], [0.36, 15.66, 39.98], [3.24, 18.49, 39.99], [2.52, 17.22, 38.98], [3.96, 14.11, 38.99], [1.08, 14.1, 37.88], [5.4, 17.22, 37.88], [3.24, 15.66, 36.89], [0.36, 18.49, 36.88], [4.81, 13.52, 35.9], [1.67, 17.8, 35.9], [1.67, 14.97, 34.79], [4.81, 16.35, 34.79], [3.24, 18.45, 33.77], [0.36, 15.66, 33.8], [5.37, 14.37, 32.81], [1.04, 16.95, 32.8], [3.96, 16.98, 31.52], [2.4, 14.35, 31.8], [0.31, 18.66, 30.41], [3.12, 15.6, 30.75], [1.8, 16.22, 29.77], [4.26, 14.71, 29.71]], "largest_force_eV_per_A": 0.064}, "run_times": ["structure search with the learned potential PET-MAD and D3 (224 atoms): 621 s on 16 vCPUs (AMD EPYC).", "r²SCAN+rVV10 potentials and edges of a bulk crystal in our DFT code, 2 runs (8 to 12 atoms): 5 to 6 s each on 16 vCPUs (AMD EPYC).", "HSE06 band edges of a bulk crystal in our DFT code, 2 runs (8 to 12 atoms): 9 s each on 16 vCPUs (AMD EPYC).", "r²SCAN+rVV10 relaxation of a slab in our DFT code (224 atoms): 1,077 s on 60 vCPUs (Intel Xeon).", "r²SCAN+rVV10 single point of a slab in our DFT code (224 atoms): 383 s on 60 vCPUs (Intel Xeon).", "r²SCAN+rVV10 relaxation of a slab in our DFT code (80 atoms): 524 s on 16 vCPUs (Intel Xeon).", "r²SCAN+rVV10 single point of a slab in our DFT code (80 atoms): 511 s on 16 vCPUs (Intel Xeon).", "r²SCAN+rVV10 relaxation of a slab in our DFT code (144 atoms): 503 s on 16 vCPUs (Intel Xeon).", "r²SCAN+rVV10 single point of a slab in our DFT code (144 atoms): 227 s on 16 vCPUs (Intel Xeon)."]}